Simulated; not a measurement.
{"material": "Fm-3m Ag(110) on Pnma Ca₃AsN(100)", "family": "metals on semiconductors and insulators", "design": {"substrate": "Ca3AsN", "film": "Ag", "fit": 1}, "method": "One abrupt interface between two stoichiometric slabs in vacuum, at 0 K, with the film strained to the substrate. Indices are on the axes of each space group's standard setting. Each crystal was relaxed beforehand in r²SCAN+rVV10 in VASP. The learned potential PET-MAD ranked its faces and endings, and with D3 chose the arrangement, and but for magnetic metals and some other magnets set the film's thinning and inner displacements and each slab's far face, which DFT holds as they are. r²SCAN+rVV10 in our DFT code (PAW, 480 eV, dipole correction) relaxed up to 6 Å on each side of the interface, and the same atoms of each slab alone, for up to three pairs of endings. The values are those of the pair with the highest work of separation less the cost of its two cuts, which is the potential's less what the bare slabs gain in DFT. Band edges are those of the unstrained bulk crystals in HSE06, plus any spin–orbit shift from r²SCAN in VASP, lined up by the atoms' potentials in each slab's middle, and followed to the interface along any field there.", "check_against_measurements": {"summary": "The barriers were compared with published measurements on 249 pairs, whatever face was measured and with a pair's two barriers related by its measured gap, and were 0.45 eV off for electrons and 0.53 for holes (root mean square), with the largest misses on wide gaps. Their differences between two substrates under one metal beat predicting none, though for electrons only narrowly without the gaps of over 5 eV, but those between two metals on one substrate didn't: they were 0.44 eV off against 0.38, though 70% of those measured at 0.2 eV or more had the right sign. The works were compared with those of 62 pairs, mostly from liquid drops on ceramics or glass and then raised by 28% (the median by which the solid metals' calculated surface energies exceed their liquids' measured surface tensions), and were 0.76 J/m² too high on average, most of all on nitrides, SiC and diamond, and their differences were worse than predicting none (1.04 against 0.54 J/m²). The dipole is unchecked. Where two metals' barriers were calculated to differ by 0.65 eV or more, the measured difference was typically a third of that, so a ranking of metals is the calculation's, and may not hold in real contacts. The 25 electron barriers that were calculated at 0.6 eV or less, with 1.5 eV or more for holes, were 0.5 eV too low on average. About a fifth of the library was added after this comparison: most of its magnets, ordered alloys and semimetals, every crystal of over 24 atoms, and those with Pr, Nd or a noble gas. Eleven electron barriers with those metals, seven of them Cr's, were then 0.77 eV off, or 0.43 without Cr on BN, which was 2.2 eV too low. Three more were stopped unfinished.", "properties": {"electron barrier": {"bar": "missed, with an error in a change of substrate of 0.63 eV, against a bar of 0.40 and 1.31 for predicting no change", "least_change_taken_as_resolved": "0.65 eV"}, "hole barrier": {"bar": "missed, with an error in a change of substrate of 0.80 eV, against a bar of 0.40 and 1.71 for predicting no change", "least_change_taken_as_resolved": "0.8 eV"}}, "failed": {"a barrier's change between two metals on one substrate": "an error of 0.44 eV, against a bar of 0.40 and 0.38 for predicting no change", "work of separation": "an error in a change of 1.04 J/m², against a bar of 0.45 and 0.54 for predicting no change"}}, "known_limit": "Against measurements of liquid metals on crystals with a gap, this method's works of separation did worse than predicting no change. They are those of ideal, clean faces, and can be many times the measured ones, above all on diamond, SiC and nitrides.", "warnings": ["Nothing tests how far the two crystals would react in time, or whether this interface could be grown. Other faces, endings or oxygen contents can give very different values."], "caution": "Some of these results are doubtful; see the notes after them.", "substrate": {"formula": "Ca3AsN", "space_group": "Pnma", "lattice_lengths_A": [6.69, 9.496, 6.699], "face": "(100)", "cells_in_the_ending": 1, "outer_planes_before_relaxing": "Ca₂, Ca₂As₂N₂ at 1.5 Å, Ca₂ at 2.9 Å", "on_the_relaxed_bare_face": "each element's outermost atom lies at a depth of 0.0 Å for Ca, 1.1 Å for N and 1.3 Å for As", "hse06_gap_eV": 1.63, "r2scan_rvv10_gap_without_spin_orbit_coupling_eV": 1.2, "spin_orbit_coupling_included": true, "bare_ionisation_energy_eV": 2.23, "bare_electron_affinity_eV": 0.6}, "film": {"formula": "Ag", "space_group": "Fm-3m", "lattice_lengths_A": [4.083, 4.083, 4.083], "face": "(110)", "cells_in_the_ending": 1, "outer_planes_before_relaxing": "Ag, Ag at 1.4 Å, Ag at 2.9 Å", "note": "The lattice lengths are the unstrained crystal's, and the bare levels the strained film's.", "bare_work_function_eV": 4.24}, "fit": "11 cells of Ag(110) on 2 of Ca₃AsN(100), with [3-3-2] along [010], in 127.2 Å² and 228 atoms; the film is strained by −0.8% and −1.1% in the plane and +1.1% along its normal", "values": {"electron_barrier_eV": 1.19, "hole_barrier_eV": 0.44, "work_of_separation_J_per_m2": 1.37, "shortest_distance_across_A": 2.16, "interface_dipole_eV": 2.45}, "standard_errors": {}, "definitions": {"electron_barrier_eV": "The substrate's conduction edge less the Fermi level.", "hole_barrier_eV": "The Fermi level less the substrate's valence edge.", "work_of_separation_J_per_m2": "The energy to part the interface into two relaxed slabs, with the film still strained.", "shortest_distance_across_A": "The shortest distance between an atom of the substrate and one of the film.", "interface_dipole_eV": "How far joining raises the film's levels against the substrate's, from where a common vacuum level puts them."}, "search": ["the learned potential PET-MAD, with D3's dispersion, relaxed 30 placings of 2 pairs of endings, and has a work of separation of 1.51 J/m² for this one", "Ca₃AsN ends, before relaxing and in one cell of its face, in Ca₂, Ca₂As₂N₂ at 1.5 Å, Ca₂ at 2.9 Å"], "other_endings": ["in the same DFT with Ca₃AsN ending in Ca, Ca at 0.4 Å, Ca₂As₂N₂ at 1.9 Å (the cut goes through a plane of Ca₂, and leaves it partly filled, with Ca), which ranks 0.09 J/m² behind: electron barrier 1.12 eV, hole barrier 0.51 eV, dipole +2.51 eV and work of separation 1.36 J/m², with a bare ionisation energy of 2.24 eV for Ca₃AsN and Ag–N nearest across (its joined cell's furthest atom, of Ag, moved 2.14 Å; less sure, for a rearranged joined cell)"], "bonding": "shortest distance across 2.16 Å (Ag–N, the film's atom first); contacts within 1.17 times their covalent radii and 0.7 Å of both atoms' shortest: Ag–N 3.1 per nm² at 2.16–2.49 Å, Ag–As 3.9 per nm² at 2.52–2.96 Å, Ag–Ca 21.2 per nm² at 3.00–3.75 Å", "structure": {"cell_A": [[0.0, 9.496, 0.0], [-13.399, 0.0, 0.0], [0.0, 0.0, 48.0]], "symbols": "Ca Ca As Ca N N Ca As Ca Ca Ca Ca As Ca N N Ca As Ca Ca Ca Ca As Ca N N Ca As Ca Ca Ca Ca As Ca N N Ca As Ca Ca Ca Ca As Ca N N Ca As Ca Ca Ca Ca As Ca N N Ca As Ca Ca Ca Ca As Ca N N Ca As Ca Ca Ca Ca As Ca N N Ca As Ca Ca Ca Ca As Ca N N Ca As Ca Ca Ca Ca As Ca N N Ca As Ca Ca Ca Ca As Ca N N Ca As Ca Ca Ca Ca As Ca N N Ca As Ca Ca Ca Ca As Ca N N Ca As Ca Ca Ca Ca As Ca N N Ca As Ca Ca Ag Ag Ag Ag Ag Ag Ag Ag Ag Ag Ag Ag Ag Ag Ag Ag Ag Ag Ag Ag Ag Ag Ag Ag Ag Ag Ag Ag Ag Ag Ag Ag Ag Ag Ag Ag Ag Ag Ag Ag Ag Ag Ag Ag Ag Ag Ag Ag Ag Ag Ag Ag Ag Ag Ag Ag Ag Ag Ag Ag Ag Ag Ag Ag Ag Ag Ag Ag Ag Ag Ag Ag Ag Ag Ag Ag Ag Ag Ag Ag Ag Ag Ag Ag Ag Ag Ag Ag", "substrate_atoms": 140, "positions_from_the_learned_potential_A": [[-5.37, 4.79, 7.0], [-5.37, 9.46, 7.0], [-13.2, 2.38, 8.3], [-3.02, 7.12, 8.11], [-3.48, 4.78, 8.16], [-3.48, 9.46, 8.15], [-3.29, 2.37, 8.19], [-6.57, 7.13, 8.37], [-1.41, 4.64, 9.51], [-1.41, 0.1, 9.51], [-4.76, 4.88, 10.12], [-4.76, 9.36, 10.12], [-3.3, 2.38, 11.41], [-0.23, 7.12, 11.48], [-6.71, 4.75, 11.49], [-6.71, 9.49, 11.49], [-6.51, 2.37, 11.48], [-3.33, 7.12, 11.61], [-1.87, 4.58, 12.94], [-1.87, 0.17, 12.94], [-5.22, 4.92, 13.34], [-5.22, 9.33, 13.34], [-0.01, 2.37, 14.73], [-3.12, 7.12, 14.78], [-3.35, 4.75, 14.81], [-3.35, 0.0, 14.81], [-3.58, 2.37, 14.84], [-6.69, 7.12, 14.9], [-1.48, 4.58, 16.29], [-1.48, 0.17, 16.29], [-4.82, 4.92, 16.69], [-4.82, 9.33, 16.69], [-3.34, 2.37, 18.07], [-0.23, 7.12, 18.13], [-6.7, 4.75, 18.16], [-6.7, 0.0, 18.16], [-6.47, 2.37, 18.19], [-3.36, 7.12, 18.24], [-1.87, 4.58, 19.63], [-1.87, 0.17, 19.63], [-5.22, 4.92, 20.03], [-5.22, 9.33, 20.03], [-0.01, 2.37, 21.42], [-3.12, 7.12, 21.47], [-3.35, 4.75, 21.5], [-3.35, 0.0, 21.5], [-3.58, 2.37, 21.53], [-6.69, 7.12, 21.59], [-1.48, 4.58, 22.98], [-1.48, 0.17, 22.98], [-4.82, 4.92, 23.38], [-4.82, 9.33, 23.38], [-3.31, 2.39, 24.72], [-0.15, 7.12, 24.82], [-6.69, 4.74, 24.83], [-6.69, 0.0, 24.82], [-6.42, 2.38, 24.76], [-3.34, 7.13, 24.89], [-1.91, 4.69, 26.26], [-1.9, 0.08, 26.23], [-5.3, 4.93, 26.81], [-5.29, 9.33, 26.77], [-0.08, 2.39, 27.89], [-3.23, 7.13, 28.33], [-3.29, 4.75, 28.17], [-3.22, 0.05, 28.06], [-3.63, 2.41, 28.0], [-6.86, 7.13, 28.0], [-1.38, 4.5, 29.53], [-1.38, 0.34, 29.59], [-12.07, 4.79, 7.0], [-12.07, 9.46, 7.0], [-6.5, 2.38, 8.3], [-9.72, 7.12, 8.11], [-10.18, 4.78, 8.16], [-10.18, 9.46, 8.15], [-9.99, 2.37, 8.19], [-13.27, 7.13, 8.37], [-8.11, 4.64, 9.51], [-8.11, 0.1, 9.51], [-11.46, 4.88, 10.12], [-11.46, 9.36, 10.12], [-10.0, 2.38, 11.41], [-6.93, 7.12, 11.48], [-0.01, 4.75, 11.49], [-0.01, 9.49, 11.49], [-13.21, 2.37, 11.48], [-10.03, 7.12, 11.61], [-8.57, 4.58, 12.94], [-8.57, 0.17, 12.94], [-11.92, 4.92, 13.34], [-11.92, 9.33, 13.34], [-6.71, 2.37, 14.73], [-9.82, 7.12, 14.78], [-10.05, 4.75, 14.81], [-10.05, 0.0, 14.81], [-10.28, 2.37, 14.84], [-13.39, 7.12, 14.9], [-8.17, 4.58, 16.29], [-8.17, 0.17, 16.29], [-11.52, 4.92, 16.69], [-11.52, 9.33, 16.69], [-10.04, 2.37, 18.07], [-6.93, 7.12, 18.13], [0.0, 4.75, 18.16], [0.0, 0.0, 18.16], [-13.16, 2.37, 18.19], [-10.06, 7.12, 18.24], [-8.57, 4.58, 19.63], [-8.57, 0.17, 19.63], [-11.92, 4.92, 20.03], [-11.92, 9.33, 20.03], [-6.71, 2.37, 21.42], [-9.82, 7.12, 21.47], [-10.05, 4.75, 21.5], [-10.05, 0.0, 21.5], [-10.28, 2.37, 21.53], [-13.39, 7.12, 21.59], [-8.17, 4.58, 22.98], [-8.17, 0.17, 22.98], [-11.52, 4.92, 23.38], [-11.52, 9.33, 23.38], [-10.08, 2.38, 24.65], [-6.94, 7.12, 24.81], [-13.39, 4.75, 24.84], [-13.38, 0.0, 24.83], [-13.2, 2.38, 24.8], [-10.06, 7.11, 24.84], [-8.61, 4.48, 26.26], [-8.63, 0.23, 26.24], [-11.96, 4.77, 26.78], [-11.99, 9.45, 26.81], [-6.94, 2.36, 27.72], [-9.92, 7.09, 27.89], [-9.98, 4.7, 28.14], [-10.02, 9.47, 28.13], [-10.28, 2.34, 28.53], [-0.08, 7.12, 28.16], [-8.07, 4.75, 29.58], [-8.14, 9.45, 29.5], [-1.1, 2.5, 41.0], [-13.27, 4.66, 39.65], [-1.09, 2.5, 38.15], [-13.27, 4.66, 36.71], [-1.08, 2.48, 35.25], [-13.23, 4.65, 33.69], [-1.05, 2.48, 32.41], [-11.43, 5.26, 29.86], [-4.75, 0.77, 41.0], [-3.53, 2.93, 39.65], [-4.75, 0.78, 38.15], [-3.52, 2.93, 36.71], [-4.71, 0.76, 35.23], [-3.52, 2.93, 33.89], [-5.12, 0.67, 32.32], [-3.42, 2.51, 31.15], [-9.62, 1.64, 41.0], [-8.4, 3.8, 39.65], [-9.62, 1.64, 38.15], [-8.4, 3.8, 36.71], [-9.66, 1.63, 35.21], [-8.42, 3.84, 33.88], [-10.55, 0.96, 31.64], [-8.31, 2.32, 31.6], [-13.28, 9.41, 41.0], [-12.06, 2.07, 39.65], [-13.27, 9.41, 38.15], [-12.05, 2.07, 36.71], [-13.34, 9.39, 35.18], [-12.04, 2.05, 33.78], [-13.16, 9.41, 32.25], [-12.54, 2.48, 30.48], [-3.53, 7.68, 41.0], [-2.31, 0.34, 39.65], [-3.53, 7.68, 38.15], [-2.31, 0.34, 36.71], [-3.48, 7.7, 35.19], [-2.41, 0.29, 33.52], [-3.54, 7.61, 31.95], [-4.31, 0.02, 29.92], [-8.4, 8.54, 41.0], [-7.18, 1.21, 39.65], [-8.4, 8.55, 38.15], [-7.18, 1.21, 36.71], [-8.38, 8.54, 35.28], [-7.18, 1.32, 33.97], [-8.25, 8.86, 32.45], [-5.98, 2.29, 30.03], [-12.06, 6.82, 41.0], [-10.84, 8.97, 39.65], [-12.05, 6.82, 38.15], [-10.83, 8.98, 36.71], [-12.11, 6.8, 35.24], [-10.83, 8.89, 33.86], [-12.01, 6.7, 32.28], [-11.59, 8.65, 29.87], [-2.31, 5.09, 41.0], [-1.09, 7.25, 39.65], [-2.31, 5.09, 38.15], [-1.09, 7.25, 36.71], [-2.27, 5.11, 35.24], [-1.12, 7.26, 33.65], [-2.33, 5.05, 32.32], [-0.88, 7.15, 30.82], [-7.19, 5.95, 41.0], [-5.96, 8.11, 39.65], [-7.18, 5.96, 38.15], [-5.96, 8.11, 36.71], [-7.16, 5.97, 35.29], [-5.93, 8.06, 33.79], [-7.26, 5.96, 32.43], [-6.01, 7.43, 30.55], [-10.84, 4.23, 41.0], [-9.62, 6.39, 39.65], [-10.84, 4.23, 38.15], [-9.62, 6.39, 36.71], [-10.87, 4.21, 35.23], [-9.65, 6.35, 33.85], [-10.7, 3.99, 32.2], [-9.57, 6.95, 31.12], [-5.97, 3.36, 41.0], [-4.75, 5.52, 39.65], [-5.96, 3.37, 38.15], [-4.74, 5.52, 36.71], [-5.93, 3.42, 35.29], [-4.69, 5.59, 33.74], [-5.9, 3.52, 32.42], [-4.46, 4.97, 30.27]], "relaxed_positions_A": [[-5.37, 4.79, 7.0], [-5.37, 9.46, 7.0], [-13.2, 2.38, 8.3], [-3.02, 7.12, 8.11], [-3.48, 4.78, 8.16], [-3.48, 9.46, 8.15], [-3.29, 2.37, 8.19], [-6.57, 7.13, 8.37], [-1.41, 4.64, 9.51], [-1.41, 0.1, 9.51], [-4.76, 4.88, 10.12], [-4.76, 9.36, 10.12], [-3.3, 2.38, 11.41], [-0.23, 7.12, 11.48], [-6.71, 4.75, 11.49], [-6.71, 9.49, 11.49], [-6.51, 2.37, 11.48], [-3.33, 7.12, 11.61], [-1.87, 4.58, 12.94], [-1.87, 0.17, 12.94], [-5.22, 4.92, 13.34], [-5.22, 9.33, 13.34], [-0.01, 2.37, 14.73], [-3.12, 7.12, 14.78], [-3.35, 4.75, 14.81], [-3.35, 0.0, 14.81], [-3.58, 2.37, 14.84], [-6.69, 7.12, 14.9], [-1.48, 4.58, 16.29], [-1.48, 0.17, 16.29], [-4.82, 4.92, 16.69], [-4.82, 9.33, 16.69], [-3.34, 2.37, 18.07], [-0.23, 7.12, 18.13], [-6.7, 4.75, 18.16], [-6.7, 0.0, 18.16], [-6.47, 2.37, 18.19], [-3.36, 7.12, 18.24], [-1.87, 4.58, 19.63], [-1.87, 0.17, 19.63], [-5.22, 4.92, 20.03], [-5.22, 9.33, 20.03], [-0.01, 2.37, 21.42], [-3.12, 7.12, 21.47], [-3.35, 4.75, 21.5], [-3.35, 0.0, 21.5], [-3.58, 2.37, 21.53], [-6.69, 7.12, 21.59], [-1.48, 4.58, 22.98], [-1.48, 0.17, 22.98], [-4.82, 4.92, 23.38], [-4.82, 9.33, 23.38], [-3.32, 2.38, 24.74], [-0.16, 7.12, 24.8], [-6.7, 4.74, 24.84], [-6.7, 0.0, 24.83], [-6.42, 2.37, 24.78], [-3.35, 7.12, 24.92], [-1.92, 4.69, 26.27], [-1.91, 0.08, 26.24], [-5.31, 4.92, 26.82], [-5.3, 9.34, 26.77], [-0.09, 2.39, 27.93], [-3.26, 7.14, 28.32], [-3.29, 4.75, 28.2], [-3.22, 0.05, 28.09], [-3.62, 2.41, 28.02], [-6.84, 7.13, 28.04], [-1.37, 4.51, 29.53], [-1.39, 0.33, 29.6], [-12.07, 4.79, 7.0], [-12.07, 9.46, 7.0], [-6.5, 2.38, 8.3], [-9.72, 7.12, 8.11], [-10.18, 4.78, 8.16], [-10.18, 9.46, 8.15], [-9.99, 2.37, 8.19], [-13.27, 7.13, 8.37], [-8.11, 4.64, 9.51], [-8.11, 0.1, 9.51], [-11.46, 4.88, 10.12], [-11.46, 9.36, 10.12], [-10.0, 2.38, 11.41], [-6.93, 7.12, 11.48], [-0.01, 4.75, 11.49], [-0.01, 9.49, 11.49], [-13.21, 2.37, 11.48], [-10.03, 7.12, 11.61], [-8.57, 4.58, 12.94], [-8.57, 0.17, 12.94], [-11.92, 4.92, 13.34], [-11.92, 9.33, 13.34], [-6.71, 2.37, 14.73], [-9.82, 7.12, 14.78], [-10.05, 4.75, 14.81], [-10.05, 0.0, 14.81], [-10.28, 2.37, 14.84], [-13.39, 7.12, 14.9], [-8.17, 4.58, 16.29], [-8.17, 0.17, 16.29], [-11.52, 4.92, 16.69], [-11.52, 9.33, 16.69], [-10.04, 2.37, 18.07], [-6.93, 7.12, 18.13], [0.0, 4.75, 18.16], [0.0, 0.0, 18.16], [-13.16, 2.37, 18.19], [-10.06, 7.12, 18.24], [-8.57, 4.58, 19.63], [-8.57, 0.17, 19.63], [-11.92, 4.92, 20.03], [-11.92, 9.33, 20.03], [-6.71, 2.37, 21.42], [-9.82, 7.12, 21.47], [-10.05, 4.75, 21.5], [-10.05, 0.0, 21.5], [-10.28, 2.37, 21.53], [-13.39, 7.12, 21.59], [-8.17, 4.58, 22.98], [-8.17, 0.17, 22.98], [-11.52, 4.92, 23.38], [-11.52, 9.33, 23.38], [-10.09, 2.37, 24.67], [-6.94, 7.12, 24.82], [-13.4, 4.75, 24.86], [-13.39, -0.0, 24.85], [-13.2, 2.37, 24.82], [-10.07, 7.11, 24.87], [-8.62, 4.47, 26.26], [-8.64, 0.24, 26.25], [-11.97, 4.77, 26.78], [-12.0, 9.44, 26.81], [-6.93, 2.36, 27.74], [-9.9, 7.09, 27.9], [-9.98, 4.7, 28.15], [-10.03, 9.47, 28.16], [-10.31, 2.34, 28.54], [-0.09, 7.11, 28.21], [-8.09, 4.73, 29.58], [-8.15, 9.46, 29.52], [-1.09, 2.5, 40.98], [-13.27, 4.66, 39.63], [-1.09, 2.5, 38.13], [-13.26, 4.66, 36.69], [-1.07, 2.49, 35.26], [-13.24, 4.65, 33.71], [-1.07, 2.48, 32.42], [-11.43, 5.3, 29.86], [-4.74, 0.77, 40.98], [-3.52, 2.93, 39.63], [-4.74, 0.78, 38.13], [-3.52, 2.93, 36.69], [-4.71, 0.76, 35.24], [-3.51, 2.93, 33.9], [-5.09, 0.7, 32.37], [-3.41, 2.51, 31.16], [-9.62, 1.64, 40.98], [-8.4, 3.8, 39.63], [-9.61, 1.64, 38.13], [-8.39, 3.8, 36.69], [-9.65, 1.63, 35.23], [-8.41, 3.85, 33.9], [-10.54, 0.98, 31.64], [-8.3, 2.35, 31.6], [-13.27, 9.41, 40.98], [-12.05, 2.07, 39.63], [-13.27, 9.41, 38.13], [-12.05, 2.07, 36.69], [-13.31, 9.4, 35.21], [-12.04, 2.06, 33.77], [-13.15, 9.41, 32.27], [-12.53, 2.53, 30.55], [-3.53, 7.68, 40.98], [-2.31, 0.34, 39.63], [-3.52, 7.68, 38.13], [-2.3, 0.34, 36.69], [-3.49, 7.69, 35.22], [-2.38, 0.29, 33.6], [-3.51, 7.63, 31.99], [-4.33, 0.02, 29.94], [-8.4, 8.54, 40.98], [-7.18, 1.21, 39.63], [-8.39, 8.55, 38.13], [-7.17, 1.21, 36.69], [-8.38, 8.54, 35.27], [-7.19, 1.32, 33.96], [-8.23, 8.82, 32.46], [-5.97, 2.28, 30.08], [-12.05, 6.82, 40.98], [-10.83, 8.97, 39.63], [-12.05, 6.82, 38.13], [-10.83, 8.98, 36.69], [-12.1, 6.8, 35.24], [-10.82, 8.9, 33.85], [-12.02, 6.7, 32.3], [-11.58, 8.62, 29.91], [-2.31, 5.09, 40.98], [-1.09, 7.25, 39.63], [-2.3, 5.09, 38.13], [-1.08, 7.25, 36.69], [-2.27, 5.11, 35.24], [-1.11, 7.26, 33.69], [-2.34, 5.06, 32.34], [-0.89, 7.15, 30.87], [-7.18, 5.95, 40.98], [-5.96, 8.11, 39.63], [-7.18, 5.96, 38.13], [-5.96, 8.11, 36.69], [-7.15, 5.97, 35.29], [-5.91, 8.07, 33.79], [-7.28, 5.95, 32.45], [-5.98, 7.4, 30.62], [-10.83, 4.23, 40.98], [-9.61, 6.38, 39.63], [-10.83, 4.23, 38.13], [-9.61, 6.39, 36.69], [-10.87, 4.21, 35.24], [-9.65, 6.35, 33.87], [-10.68, 4.03, 32.2], [-9.57, 6.94, 31.14], [-5.96, 3.36, 40.98], [-4.74, 5.52, 39.63], [-5.96, 3.37, 38.13], [-4.74, 5.52, 36.69], [-5.93, 3.41, 35.29], [-4.69, 5.59, 33.76], [-5.9, 3.54, 32.43], [-4.45, 4.95, 30.28]], "largest_force_eV_per_A": 0.046}, "notes_on_the_results": {"warnings": ["The joined cell has rearranged, moving an atom of Ag in Ag by 2.3 Å, and another search could end elsewhere."]}, "run_times": ["structure search with the learned potential PET-MAD and D3 (228 atoms): 620 s on 16 vCPUs (AMD EPYC).", "r²SCAN+rVV10 potentials and edges of a bulk crystal in our DFT code (20 atoms): 7 s on 16 vCPUs (AMD EPYC).", "HSE06 band edges of a bulk crystal in our DFT code (20 atoms): 8 s on 60 vCPUs (AMD EPYC).", "r²SCAN+rVV10 relaxation of a slab in our DFT code, 5 runs (88 to 228 atoms): 51 to 2,815 s each on 16 vCPUs (Intel Xeon).", "r²SCAN+rVV10 single point of a slab in our DFT code, 2 runs (228 atoms): 1,203 to 1,539 s each on 60 vCPUs (Intel Xeon).", "r²SCAN+rVV10 single point of a slab in our DFT code, 3 runs (88 to 140 atoms): 157 to 523 s each on 16 vCPUs (Intel Xeon)."]}